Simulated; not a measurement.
{"series": "180° walls in monolayers of SnS's type, with Sn and Se above, X and Se below", "what_changes": "the element X", "about": "These values are gathered from the members' own records, and the series may have further members that aren't given here. A pair of members is compared in the methods that have both. The methods disagree on it if two put it in opposite orders, each by more than any stated margin, and it's otherwise too close to tell if one is within that margin. Signs are counted likewise. A percentage is null where the mean size is within the margin. Agreement between methods doesn't show that they're right.", "quantities": [{"quantity": "the lower wall's energy in the wider stripes, in meV/Å", "methods_and_checks": ["Plane-wave PAW DFT in VASP, for free-standing layers with static nuclei, each in its method's own structure. Each layer's type of structure is assumed, and it may never have been made in that form. These walls weren't checked against measurements."], "members": [{"member": "PbSnSe₂ (Sn and Se above, Pb and Se below)", "note": "Its own record lists a doubt.", "r²SCAN+rVV10": 15.22}, {"member": "SnSe", "r²SCAN+rVV10": 46.54}]}]}